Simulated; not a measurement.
{"formula": "RbSr2NbO5", "space_group": "Immm", "property": "orbital make-up of the electronic states", "method": {"name": "r²SCAN, with Löwdin's projections of the states", "program": "our DFT code", "known_error": "In our tests on 61 crystals, our DFT code and VASP agreed within 0.05 eV on a centre and 1 point on a share nine times in ten, but another choice of orbitals often changes a share by 10 to 60% of itself, and typically moves a centre by 0.1 eV, or by 0.3 for an early metal's d and 0.7 for a metal's p."}, "notes": ["Our DFT code projects the states on free atoms' orbitals, made orthogonal by Löwdin's method, and our own script averages over energy, so counts and shares are approximate.", "A shell's centre is the mean energy of the middle 80% of its filled states, over all its element's atoms, and its marks are the means around their 10% and 90% points. Its count includes its share of the bonds, so a formally empty shell has one too.", "What a shell has below the lowest energy that is counted, as in the 2s bands of N, O and F, is left out, so its count can be short.", "Energies are from the valence-band top, and states are counted down to −12 eV, or −17 for Rb 4p. A shell may have gaps between its marks, so its centre is a mean and needn't be a level. Weight in a distant band can pull a mark far out, and the centre too.", "The shares of the highest filled and the lowest empty state are means over any states that are degenerate with them. Those within 0.3 eV can differ, since a flatter band nearby can outweigh that state.", "The rest of the states lies in shells that aren't named, such as most elements' outer s, or in no orbital, as between the atoms. Most metals' empty p shells aren't projected on, so their neighbours' counts and shares take in part of that weight.", "The empty d shell of Sr is projected on for the shares, and not for the counts.", "The d shell of Sr is wide enough to take in part of the neighbours' states, so its weight in the filled states can be too high.", "These states are calculated without spin–orbit coupling, which would split Rb 4p.", "The remaining notes are on the crystal's structure and ground state.", "In a wide-gap oxide of Ti, V, Nb, Ta, Mo or W, the gap in r²SCAN is typically 0 to 15% below the measured edge of absorption, by our tests."], "values": {"filled_shells": {"Rb 4p": {"electrons_per_atom": 6.0, "centre_eV": -9.54, "lower_mark_eV": -9.7, "upper_mark_eV": -9.3}, "Nb 4d": {"electrons_per_atom": 2.6, "centre_eV": -3.22, "lower_mark_eV": -4.4, "upper_mark_eV": -2.2}, "O 2p": {"electrons_per_atom": 5.1, "centre_eV": -1.65, "lower_mark_eV": -3.5, "upper_mark_eV": -0.4}}, "shares_within_0.3_eV_of_the_valence_band_top_percent": {"O 2p": 96, "Sr 4d": 2, "the rest": 2}, "shares_within_0.3_eV_of_the_conduction_band_bottom_percent": {"Nb 4d": 69, "O 2p": 20, "Sr 4d": 8, "the rest": 3}, "shares_of_the_highest_filled_state_percent": {"O 2p": 98, "the rest": 1}, "shares_of_the_lowest_empty_state_percent": {"Nb 4d": 78, "O 2p": 13, "Sr 4d": 9}}, "structure": {"cell": {"a": 4.03, "b": 6.279, "c": 11.45}, "sites": [["Rb", "2a", 0, 0, 0], ["Sr", "4j", 0.5, 0, 0.277], ["Nb", "2c", 0.5, 0.5, 0], ["O", "2d", 0.5, 0, 0.5], ["O", "8l", 0, 0.214, 0.3708]], "relaxed_in": "r²SCAN", "starting_structure": "a guess, made by putting other elements into another crystal's structure, and relaxing or resizing it with learned potentials"}, "ground_state": {"method": "r²SCAN", "program": "our DFT code", "energy_above_hull_meV_per_atom": 6, "magnetic_order": "none"}, "notes_on_the_results": {"notes": ["The highest energy at which Rb 4p holds most of the states is −9.22 eV, and the next band begins 3.80 eV above that."]}, "run_times": {"this_property": ["Our DFT code, r²SCAN single point with density of states, 2 runs (9 atoms, 7×7×7 k-mesh, 15×15×15 k-mesh for the density of states): 19 to 20 s each on 16 vCPUs (Intel Xeon).", "Of these, the runs added for the analysis of the shells (methods run: r²SCAN) used 5.1 vCPU-minutes.", "Of these, the runs added for the analysis of the band edges (methods run: r²SCAN) used 5.3 vCPU-minutes.", "A calculation may also rest on runs that weren't added for it."]}}